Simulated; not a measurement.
{"series": "Selective deposition: SiH₂I₂ [diiodosilane] on a layer of each inhibitor on bare Cu(111)", "what_changes": "the inhibitor", "about": "These values are gathered from the members' own records, and the series may have further members that aren't given here. A pair of members is compared in the methods that have both. The methods disagree on it if two put it in opposite orders, each by more than any stated margin, and it's otherwise too close to tell if one is within that margin. Signs are counted likewise. A percentage is null where the mean size is within the margin. Agreement between methods doesn't show that they're right.", "quantities": [{"quantity": "the whole precursor's adsorption energy on the full layer, in eV", "methods_and_checks": ["Plane-wave PAW DFT on slabs in the DFT code. Learned potentials proposed the structures, r²SCAN+rVV10 converged them, and any other method is a single point on those. Energies have no zero-point terms. Each member has the fastest of its searched reactions, by transition-state theory at 250 °C and 10 Pa, so the sort can change along the series. A product can fall back until its by-product leaves, or until a further step uses it up, which is assumed to take a second. An H atom that splits off an arriving molecule on a metal is assumed not to return. The layer is one packing in a small periodic cell, on an ideal slab, and a missing molecule repeats in every cell. A real layer has a range of gaps, and boundaries and dirt, and can spread aside to make room. A co-reactant can also change it, as by hydrolysing a silane's remaining ligands. So these numbers don't say whether a real film grows. No barrier in a layer has been checked against a measurement. Forty cases on layers were searched again, from another seed and with twice the effort. In r²SCAN+rVV10, 76 bound states moved by 0.06 eV on average (5% of the binding), and three were lower by 0.2 to 0.9 eV. 126 reactions' tops moved by 0.15 eV (13% of their mean distance from the gas's level): 12 were lower by 0.2 to 1.3 eV, and 14 higher by 0.2 to 1.0. So the fastest rate at 250 °C moved over a hundredfold on 17 of 75 faces. Both searches share their potentials and their rules for sites, and can miss the same path. These are calculated steps on ideal slabs, and no forecast of whether or where a film grows, even where the methods agree. A rule that we built on such steps called 22 of 50 published cases of selective deposition rightly (44%), where always saying “no selectivity” gets 25."], "members": [{"member": "BuSH [butanethiol]", "r²SCAN+rVV10": -0.29, "rev-vdW-DF2": -0.29, "optB88-vdW": -0.43}, {"member": "aniline", "r²SCAN+rVV10": -0.3, "rev-vdW-DF2": -0.3, "optB88-vdW": -0.44}], "agreement": {"margin": 0.1, "all methods": {"on_each_member's_sign": {"agree": 2, "disagree": 0}, "on_each_pair's_order": {"agree": 0, "disagree": 0, "too_close_to_tell": 1}}, "rev-vdW-DF2 against r²SCAN+rVV10": {"on_each_member's_sign": {"agree": 2, "disagree": 0}, "on_each_pair's_order": {"agree": 0, "disagree": 0, "too_close_to_tell": 1}, "mean_difference": 0.0, "mean_absolute_difference_as_percent_of_the_mean_size": 0.0, "mean_absolute_difference_in_changes_between_members_as_percent_of_their_mean_size": null}, "optB88-vdW against r²SCAN+rVV10": {"on_each_member's_sign": {"agree": 2, "disagree": 0}, "on_each_pair's_order": {"agree": 0, "disagree": 0, "too_close_to_tell": 1}, "mean_difference": -0.14, "mean_absolute_difference_as_percent_of_the_mean_size": 47.5, "mean_absolute_difference_in_changes_between_members_as_percent_of_their_mean_size": null}}}, {"quantity": "the energy of the fastest reaction's top on the full layer, from the reactants, in eV"}, {"quantity": "the whole precursor's adsorption energy on the layer with one molecule missing, in eV", "methods_and_checks": ["Plane-wave PAW DFT on slabs in the DFT code. Learned potentials proposed the structures, r²SCAN+rVV10 converged them, and any other method is a single point on those. Energies have no zero-point terms. Each member has the fastest of its searched reactions, by transition-state theory at 250 °C and 10 Pa, so the sort can change along the series. A product can fall back until its by-product leaves, or until a further step uses it up, which is assumed to take a second. An H atom that splits off an arriving molecule on a metal is assumed not to return. The layer is one packing in a small periodic cell, on an ideal slab, and a missing molecule repeats in every cell. A real layer has a range of gaps, and boundaries and dirt, and can spread aside to make room. A co-reactant can also change it, as by hydrolysing a silane's remaining ligands. So these numbers don't say whether a real film grows. No barrier in a layer has been checked against a measurement. Forty cases on layers were searched again, from another seed and with twice the effort. In r²SCAN+rVV10, 76 bound states moved by 0.06 eV on average (5% of the binding), and three were lower by 0.2 to 0.9 eV. 126 reactions' tops moved by 0.15 eV (13% of their mean distance from the gas's level): 12 were lower by 0.2 to 1.3 eV, and 14 higher by 0.2 to 1.0. So the fastest rate at 250 °C moved over a hundredfold on 17 of 75 faces. Both searches share their potentials and their rules for sites, and can miss the same path. These are calculated steps on ideal slabs, and no forecast of whether or where a film grows, even where the methods agree. A rule that we built on such steps called 22 of 50 published cases of selective deposition rightly (44%), where always saying “no selectivity” gets 25."], "members": [{"member": "BuSH [butanethiol]", "r²SCAN+rVV10": -0.85, "rev-vdW-DF2": -0.67, "optB88-vdW": -0.9}, {"member": "aniline", "r²SCAN+rVV10": -0.37, "rev-vdW-DF2": -0.36, "optB88-vdW": -0.52}], "agreement": {"margin": 0.1, "all methods": {"on_each_member's_sign": {"agree": 2, "disagree": 0}, "on_each_pair's_order": {"agree": 1, "disagree": 0}}, "rev-vdW-DF2 against r²SCAN+rVV10": {"on_each_member's_sign": {"agree": 2, "disagree": 0}, "on_each_pair's_order": {"agree": 1, "disagree": 0}, "mean_difference": 0.095, "mean_absolute_difference_as_percent_of_the_mean_size": 15.6, "mean_absolute_difference_in_changes_between_members_as_percent_of_their_mean_size": 35.4}, "optB88-vdW against r²SCAN+rVV10": {"on_each_member's_sign": {"agree": 2, "disagree": 0}, "on_each_pair's_order": {"agree": 1, "disagree": 0}, "mean_difference": -0.1, "mean_absolute_difference_as_percent_of_the_mean_size": 16.4, "mean_absolute_difference_in_changes_between_members_as_percent_of_their_mean_size": 20.8}}}]}